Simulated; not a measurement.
{"material": "Fm-3m LaP(100) on I-42d AgAlTe₂(101)", "family": "junctions of semiconductors and insulators", "design": {"substrate": "AgAlTe2", "film": "LaP", "fit": 1}, "method": "One abrupt interface between two stoichiometric slabs in vacuum, at 0 K, with the film strained to the substrate. Indices are on the axes of each space group's standard setting. Each crystal was relaxed beforehand in r²SCAN+rVV10 in VASP. The learned potential PET-MAD ranked its faces and endings, and with D3 chose the arrangement, and but for magnetic metals and some other magnets set the film's thinning and inner displacements and each slab's far face, which DFT holds as they are. r²SCAN+rVV10 in our DFT code (PAW, 480 eV, dipole correction) relaxed up to 6 Å on each side of the interface, and the same atoms of each slab alone, for up to three pairs of endings. The values are those of the pair with the highest work of separation less the cost of its two cuts, which is the potential's less what the bare slabs gain in DFT. Band edges are those of the unstrained bulk crystals in HSE06, plus any spin–orbit shift from r²SCAN in VASP, lined up by the atoms' potentials in each slab's middle, and followed to the interface along any field there.", "check_against_measurements": {"summary": "The valence offsets were compared with published measurements on 103 pairs, whatever face was measured, and the conduction offsets on 40, many of them derived from measured gaps. They were 0.91 and 0.93 eV off (root mean square). Half of the valence offsets were within 0.38 eV, but 19 missed by over 1 eV, and the worst by 3.9 eV. Sorted afterwards, those with a face that is said to be made neutral by a partly filled plane, or with a warning of a field, did no better than predicting no change, and those with a gap of over 6 eV were about 1.2 eV off. The work and the dipole are unchecked. About a fifth of the library was added after this comparison: most of its magnets, ordered alloys and semimetals, every crystal of over 24 atoms, and those with Pr, Nd or a noble gas.", "properties": {"valence offset": {"bar": "missed, with a mean error in a change of 0.92 eV, against a bar of 0.35 and 1.76 for predicting no change", "least_change_taken_as_resolved": "0.95 eV"}, "conduction offset": {"bar": "missed, with a mean error in a change of 0.70 eV, against a bar of 0.35 and 1.42 for predicting no change", "least_change_taken_as_resolved": "0.95 eV"}}}, "known_limit": "Our DFT code often warns that a k-mesh, which is shifted off Γ, lacks the crystal's symmetry. For 107 bulk crystals with that warning, the HSE06 gaps were within 0.1 eV of VASP's. Its effect on the slabs is untested.", "warnings": ["Nothing tests how far the two crystals would react in time, or whether this interface could be grown. Other faces, endings or oxygen contents can give very different values."], "caution": "Some of these results are doubtful; see the notes after them.", "substrate": {"formula": "AgAlTe2", "space_group": "I-42d", "lattice_lengths_A": [6.338, 6.338, 12.03], "face": "(101)", "cells_in_the_ending": 1, "outer_planes_before_relaxing": "Ag, Te at 0.7 Å, Ag at 1.4 Å, Te at 2.2 Å", "on_the_relaxed_bare_face": "each element's outermost atom lies at a depth of 0.0 Å for Te, 0.7 Å for Ag and 2.3 Å for Al", "hse06_gap_eV": 1.96, "r2scan_rvv10_gap_without_spin_orbit_coupling_eV": 1.71, "spin_orbit_coupling_included": true, "bare_ionisation_energy_eV": 5.44, "bare_electron_affinity_eV": 3.47}, "film": {"formula": "LaP", "space_group": "Fm-3m", "lattice_lengths_A": [6.05, 6.05, 6.05], "face": "(100)", "cells_in_the_ending": 1, "outer_planes_before_relaxing": "LaP, LaP at 3.0 Å", "on_the_relaxed_bare_face": "each element's outermost atom lies at a depth of 0.0 Å for P and 0.0 Å for La", "note": "The lattice lengths are the unstrained crystal's, and the bare levels the strained film's.", "hse06_gap_eV": 0.07, "r2scan_rvv10_gap_without_spin_orbit_coupling_eV": 0.05, "spin_orbit_coupling_included": true, "bare_ionisation_energy_eV": 3.96, "bare_electron_affinity_eV": 3.88}, "fit": "7 cells of LaP(100) on 3 of AgAlTe₂(101), with [001] along [010], in 129.3 Å² and 208 atoms; the film is strained by +4.8% and −3.7% in the plane and +0.5% along its normal", "values": {"valence_offset_eV": 0.58, "conduction_offset_eV": -1.31, "work_of_separation_J_per_m2": 0.71, "shortest_distance_across_A": 2.41, "interface_dipole_eV": -0.9, "alignment": "straddling (type I), with the lower conduction edge in LaP and the higher valence edge in LaP"}, "standard_errors": {}, "definitions": {"valence_offset_eV": "The film's valence edge less the substrate's.", "conduction_offset_eV": "The film's conduction edge less the substrate's.", "work_of_separation_J_per_m2": "The energy to part the interface into two relaxed slabs, with the film still strained.", "shortest_distance_across_A": "The shortest distance between an atom of the substrate and one of the film.", "interface_dipole_eV": "How far joining raises the film's levels against the substrate's, from where a common vacuum level puts them."}, "search": ["the learned potential PET-MAD, with D3's dispersion, relaxed 32 placings of 2 pairs of endings, and has a work of separation of 0.74 J/m² for this one", "AgAlTe₂ ends, before relaxing and in one cell of its face, in Ag, Te at 0.7 Å, Ag at 1.4 Å, Te at 2.2 Å", "LaP ends, before relaxing and in one cell of its face, in LaP, LaP at 3.0 Å"], "other_endings": ["in the same DFT with AgAlTe₂ ending in Te, Al at 0.6 Å, Te at 1.3 Å, Al at 2.0 Å, which ranks 0.13 J/m² behind: valence offset +0.60 eV, conduction offset −1.29 eV, dipole −0.99 eV and work of separation 0.58 J/m², with a bare ionisation energy of 5.55 eV for AgAlTe₂ and P–Al nearest across (its joined cell's furthest atom, of Al, moved 1.80 Å; less sure, for a rearranged joined cell)"], "bonding": "shortest distance across 2.41 Å (P–Ag, the film's atom first); contacts within 1.17 times their covalent radii and 0.7 Å of both atoms' shortest: P–Ag 3.9 per nm² at 2.41–2.52 Å, La–Te 3.1 per nm² at 3.23–3.32 Å, La–Ag 0.8 per nm² at 3.59 Å", "structure": {"cell_A": [[6.338, 0.0, 0.0], [-3.169, 20.396, 0.0], [0.0, 0.0, 57.6]], "symbols": "Te Al Te Al Te Ag Te Ag Te Al Te Al Te Ag Te Ag Te Al Te Al Te Ag Te Ag Te Al Te Al Te Ag Te Ag Te Al Te Al Te Ag Te Ag Te Al Te Al Te Ag Te Ag Te Al Te Al Te Ag Te Ag Te Al Te Al Te Ag Te Ag Te Al Te Al Te Ag Te Ag Te Al Te Al Te Ag Te Ag Te Al Te Al Te Ag Te Ag Te Al Te Al Te Ag Te Ag La P La P La P La P La P La P La P La P La P La P La P La P La P La P La P La P La P La P La P La P La P La P La P La P La P La P La P La P La P La P La P La P La P La P La P La P La P La P La P La P La P La P La P La P La P La P La P La P La P La P La P La P La P La P La P La P", "substrate_atoms": 96, "positions_from_the_learned_potential_A": [[1.66, 14.78, 6.62], [2.75, 16.69, 7.87], [1.63, 18.98, 7.58], [0.0, 14.11, 8.5], [-1.45, 16.24, 9.23], [0.15, 18.46, 9.87], [1.43, 13.58, 10.65], [3.15, 15.66, 11.33], [1.58, 17.8, 12.17], [3.17, 19.81, 12.76], [-1.46, 15.08, 13.46], [-0.0, 17.15, 14.16], [-1.58, 19.16, 14.74], [3.17, 14.49, 15.56], [1.46, 16.56, 16.26], [3.17, 18.63, 16.96], [-1.58, 13.96, 17.78], [-0.0, 15.96, 18.36], [-1.46, 18.03, 19.06], [-0.0, 20.1, 19.76], [1.58, 15.31, 20.35], [3.17, 17.44, 21.17], [1.46, 19.51, 21.87], [-0.0, 14.78, 22.57], [-1.53, 16.96, 23.32], [0.06, 18.96, 24.03], [1.58, 14.16, 24.88], [3.2, 16.24, 25.27], [1.92, 18.48, 25.88], [0.1, 13.18, 27.41], [-1.42, 15.66, 27.09], [-0.11, 18.04, 27.68], [1.66, 1.18, 6.62], [2.75, 3.09, 7.87], [1.63, 5.38, 7.58], [0.0, 0.51, 8.5], [4.88, 2.64, 9.23], [0.15, 4.86, 9.87], [-1.74, 20.37, 10.65], [3.15, 2.06, 11.33], [1.58, 4.2, 12.17], [3.17, 6.21, 12.76], [4.88, 1.48, 13.46], [-0.0, 3.55, 14.16], [4.75, 5.56, 14.74], [3.17, 0.89, 15.56], [1.46, 2.96, 16.26], [3.17, 5.03, 16.96], [4.75, 0.36, 17.78], [-0.0, 2.37, 18.36], [4.88, 4.44, 19.06], [-0.0, 6.51, 19.76], [1.58, 1.72, 20.35], [3.17, 3.84, 21.17], [1.46, 5.91, 21.87], [-0.0, 1.18, 22.57], [4.75, 3.33, 23.33], [0.08, 5.22, 24.0], [1.7, 0.58, 24.8], [3.19, 2.71, 25.34], [1.49, 4.61, 26.14], [0.54, 0.21, 27.37], [4.7, 2.07, 27.27], [-0.72, 7.05, 27.61], [4.82, 7.98, 6.62], [-0.42, 9.89, 7.87], [-1.53, 12.18, 7.58], [3.17, 7.31, 8.5], [1.71, 9.44, 9.23], [3.32, 11.66, 9.87], [4.6, 6.78, 10.65], [-0.02, 8.86, 11.33], [-1.58, 11.0, 12.17], [-0.0, 13.01, 12.76], [1.71, 8.28, 13.46], [3.17, 10.35, 14.16], [1.58, 12.36, 14.74], [-0.0, 7.69, 15.56], [4.62, 9.76, 16.26], [-0.0, 11.83, 16.96], [1.58, 7.16, 17.78], [3.17, 9.17, 18.36], [1.71, 11.24, 19.06], [3.17, 13.3, 19.76], [4.75, 8.51, 20.35], [-0.0, 10.64, 21.17], [-1.71, 12.71, 21.87], [3.17, 7.98, 22.57], [1.68, 10.18, 23.22], [3.1, 12.26, 23.95], [4.92, 7.31, 24.61], [-0.08, 9.56, 25.0], [-1.62, 11.47, 25.88], [2.94, 6.93, 26.53], [1.26, 9.09, 27.12], [3.95, 9.49, 27.69], [-0.01, 6.58, 50.93], [3.16, 6.58, 50.98], [3.16, 6.57, 47.99], [-0.03, 6.58, 48.02], [-0.02, 6.57, 45.0], [3.15, 6.57, 45.0], [3.15, 6.57, 41.96], [-0.02, 6.57, 41.96], [-0.02, 6.57, 38.92], [3.15, 6.57, 38.92], [3.15, 6.57, 35.88], [-0.02, 6.57, 35.88], [-0.04, 6.54, 32.89], [3.12, 6.59, 32.87], [3.09, 6.56, 29.92], [-0.18, 6.53, 29.96], [-0.01, 12.41, 50.93], [3.16, 12.41, 50.98], [3.16, 12.4, 47.99], [-0.03, 12.4, 48.02], [-0.02, 12.4, 45.0], [3.15, 12.4, 45.0], [3.15, 12.4, 41.96], [-0.02, 12.4, 41.96], [-0.02, 12.4, 38.92], [3.15, 12.4, 38.92], [3.15, 12.4, 35.88], [-0.02, 12.4, 35.88], [0.0, 12.42, 32.88], [3.17, 12.4, 32.82], [3.17, 12.45, 29.85], [0.07, 12.44, 29.83], [3.16, 9.49, 50.93], [-0.01, 9.49, 50.98], [-0.01, 9.49, 47.99], [3.14, 9.49, 48.02], [3.15, 9.48, 45.0], [-0.02, 9.48, 45.0], [-0.02, 9.48, 41.96], [3.15, 9.48, 41.96], [3.15, 9.48, 38.92], [-0.02, 9.48, 38.92], [-0.02, 9.48, 35.88], [3.15, 9.48, 35.88], [3.17, 9.49, 32.94], [0.03, 9.49, 32.93], [-0.0, 9.5, 30.03], [3.36, 9.53, 30.09], [-0.01, 18.23, 50.93], [3.16, 18.23, 50.98], [3.16, 18.23, 47.99], [-0.03, 18.23, 48.02], [-0.02, 18.22, 45.0], [3.15, 18.22, 45.0], [3.15, 18.22, 41.96], [-0.02, 18.22, 41.96], [-0.02, 18.22, 38.92], [3.15, 18.22, 38.92], [3.15, 18.22, 35.88], [-0.02, 18.22, 35.88], [-0.0, 18.24, 32.93], [3.17, 18.24, 32.85], [3.18, 18.14, 29.88], [0.03, 18.29, 30.08], [3.16, 15.32, 50.93], [-0.01, 15.32, 50.98], [-0.01, 15.32, 47.99], [3.14, 15.32, 48.02], [3.15, 15.31, 45.0], [-0.02, 15.31, 45.0], [-0.02, 15.31, 41.96], [3.15, 15.31, 41.96], [3.15, 15.31, 38.92], [-0.02, 15.31, 38.92], [-0.02, 15.31, 35.88], [3.15, 15.31, 35.88], [3.15, 15.32, 32.93], [-0.08, 15.32, 32.93], [-0.03, 15.36, 29.98], [2.9, 15.28, 30.09], [3.16, 3.67, 50.93], [-0.01, 3.67, 50.98], [-0.01, 3.66, 47.99], [3.14, 3.66, 48.02], [3.15, 3.65, 45.0], [-0.02, 3.65, 45.0], [-0.02, 3.65, 41.96], [3.15, 3.65, 41.96], [3.15, 3.65, 38.92], [-0.02, 3.65, 38.92], [-0.02, 3.65, 35.88], [3.15, 3.65, 35.88], [3.15, 3.65, 32.86], [-0.07, 3.65, 32.81], [-0.02, 3.64, 29.68], [2.93, 3.73, 30.0], [-0.01, 0.75, 50.93], [3.16, 0.75, 50.98], [3.16, 0.75, 47.99], [-0.03, 0.75, 48.02], [-0.02, 0.74, 45.0], [3.15, 0.74, 45.0], [3.15, 0.74, 41.96], [-0.02, 0.74, 41.96], [-0.02, 0.74, 38.92], [3.15, 0.74, 38.92], [3.15, 0.74, 35.88], [-0.02, 0.74, 35.88], [0.01, 0.75, 32.84], [3.2, 0.75, 32.86], [3.18, 0.78, 29.85], [0.22, 0.63, 29.88]], "relaxed_positions_A": [[1.66, 14.78, 6.62], [2.75, 16.69, 7.87], [1.63, 18.98, 7.58], [0.0, 14.11, 8.5], [-1.45, 16.24, 9.23], [0.15, 18.46, 9.87], [1.43, 13.58, 10.65], [3.15, 15.66, 11.33], [1.58, 17.8, 12.17], [3.17, 19.81, 12.76], [-1.46, 15.08, 13.46], [0.0, 17.15, 14.16], [-1.58, 19.16, 14.74], [3.17, 14.49, 15.56], [1.46, 16.56, 16.26], [3.17, 18.63, 16.96], [-1.58, 13.96, 17.78], [0.0, 15.96, 18.36], [-1.46, 18.03, 19.06], [0.0, 20.1, 19.76], [1.58, 15.31, 20.35], [3.17, 17.44, 21.17], [1.46, 19.51, 21.87], [0.0, 14.78, 22.57], [-1.53, 16.96, 23.3], [0.06, 18.95, 24.04], [1.58, 14.16, 24.9], [3.22, 16.23, 25.28], [1.94, 18.48, 25.85], [0.1, 13.18, 27.47], [-1.41, 15.69, 27.1], [-0.04, 18.06, 27.69], [1.66, 1.18, 6.62], [2.75, 3.09, 7.87], [1.63, 5.38, 7.58], [0.0, 0.51, 8.5], [4.88, 2.64, 9.23], [0.15, 4.86, 9.87], [-1.74, 20.37, 10.65], [3.15, 2.06, 11.33], [1.58, 4.2, 12.17], [3.17, 6.21, 12.76], [4.88, 1.48, 13.46], [0.0, 3.55, 14.16], [4.75, 5.56, 14.74], [3.17, 0.89, 15.56], [1.46, 2.96, 16.26], [3.17, 5.03, 16.96], [4.75, 0.36, 17.78], [0.0, 2.37, 18.36], [4.88, 4.44, 19.06], [0.0, 6.51, 19.76], [1.58, 1.72, 20.35], [3.17, 3.84, 21.17], [1.46, 5.91, 21.87], [0.0, 1.18, 22.57], [4.74, 3.32, 23.33], [0.09, 5.19, 24.0], [1.69, 0.57, 24.81], [3.21, 2.68, 25.37], [1.5, 4.58, 26.14], [0.65, 0.29, 27.44], [4.75, 2.05, 27.26], [-0.76, 7.02, 27.55], [4.82, 7.98, 6.62], [-0.42, 9.89, 7.87], [-1.53, 12.18, 7.58], [3.17, 7.31, 8.5], [1.71, 9.44, 9.23], [3.32, 11.66, 9.87], [4.6, 6.78, 10.65], [-0.02, 8.86, 11.33], [-1.58, 11.0, 12.17], [0.0, 13.01, 12.76], [1.71, 8.28, 13.46], [3.17, 10.35, 14.16], [1.58, 12.36, 14.74], [0.0, 7.69, 15.56], [4.62, 9.76, 16.26], [0.0, 11.83, 16.96], [1.58, 7.16, 17.78], [3.17, 9.17, 18.36], [1.71, 11.24, 19.06], [3.17, 13.3, 19.76], [4.75, 8.51, 20.35], [0.0, 10.64, 21.17], [-1.71, 12.71, 21.87], [3.17, 7.98, 22.57], [1.7, 10.18, 23.2], [3.09, 12.28, 23.95], [4.96, 7.32, 24.63], [-0.02, 9.57, 25.0], [-1.56, 11.5, 25.83], [2.87, 6.95, 26.35], [1.3, 9.07, 27.12], [3.96, 9.63, 27.7], [-0.02, 6.59, 50.97], [3.15, 6.59, 51.03], [3.15, 6.58, 48.03], [-0.03, 6.58, 48.06], [-0.03, 6.57, 45.05], [3.14, 6.57, 45.05], [3.14, 6.57, 42.01], [-0.03, 6.57, 42.01], [-0.03, 6.57, 38.97], [3.14, 6.57, 38.97], [3.14, 6.57, 35.93], [-0.03, 6.57, 35.93], [-0.05, 6.54, 32.91], [3.1, 6.59, 32.88], [3.06, 6.55, 29.91], [-0.22, 6.54, 29.92], [-0.02, 12.41, 50.97], [3.15, 12.41, 51.03], [3.15, 12.41, 48.03], [-0.03, 12.41, 48.06], [-0.03, 12.4, 45.05], [3.14, 12.4, 45.05], [3.14, 12.4, 42.01], [-0.03, 12.4, 42.01], [-0.03, 12.4, 38.97], [3.14, 12.4, 38.97], [3.14, 12.4, 35.93], [-0.03, 12.4, 35.93], [-0.01, 12.42, 32.91], [3.16, 12.4, 32.87], [3.15, 12.47, 29.88], [0.05, 12.44, 29.86], [3.15, 9.5, 50.97], [-0.02, 9.5, 51.03], [-0.01, 9.49, 48.03], [3.13, 9.5, 48.06], [3.14, 9.49, 45.05], [-0.03, 9.49, 45.05], [-0.03, 9.49, 42.01], [3.14, 9.49, 42.01], [3.14, 9.49, 38.97], [-0.03, 9.49, 38.97], [-0.03, 9.49, 35.93], [3.14, 9.49, 35.93], [3.14, 9.49, 32.95], [0.02, 9.48, 32.94], [-0.03, 9.5, 30.03], [3.33, 9.51, 30.08], [-0.02, 18.24, 50.97], [3.15, 18.24, 51.03], [3.15, 18.24, 48.03], [-0.03, 18.24, 48.06], [-0.03, 18.23, 45.05], [3.14, 18.23, 45.05], [3.14, 18.23, 42.01], [-0.03, 18.23, 42.01], [-0.03, 18.23, 38.97], [3.14, 18.23, 38.97], [3.14, 18.23, 35.93], [-0.03, 18.23, 35.93], [-0.01, 18.25, 32.95], [3.16, 18.23, 32.89], [3.19, 18.13, 29.87], [0.02, 18.29, 30.09], [3.15, 15.33, 50.97], [-0.02, 15.33, 51.03], [-0.01, 15.32, 48.03], [3.13, 15.32, 48.06], [3.14, 15.32, 45.05], [-0.03, 15.32, 45.05], [-0.03, 15.32, 42.01], [3.14, 15.32, 42.01], [3.14, 15.32, 38.97], [-0.03, 15.32, 38.97], [-0.03, 15.32, 35.93], [3.14, 15.32, 35.93], [3.16, 15.32, 32.96], [-0.08, 15.31, 32.96], [-0.04, 15.36, 30.01], [2.89, 15.28, 30.12], [3.15, 3.67, 50.97], [-0.02, 3.67, 51.03], [-0.01, 3.67, 48.03], [3.13, 3.67, 48.06], [3.14, 3.66, 45.05], [-0.03, 3.66, 45.05], [-0.03, 3.66, 42.01], [3.14, 3.66, 42.01], [3.14, 3.66, 38.97], [-0.03, 3.66, 38.97], [-0.03, 3.66, 35.93], [3.14, 3.66, 35.93], [3.13, 3.65, 32.89], [-0.08, 3.65, 32.85], [-0.06, 3.63, 29.75], [2.93, 3.73, 30.01], [-0.02, 0.76, 50.97], [3.15, 0.76, 51.03], [3.15, 0.75, 48.03], [-0.03, 0.75, 48.06], [-0.03, 0.75, 45.05], [3.14, 0.75, 45.05], [3.14, 0.75, 42.01], [-0.03, 0.75, 42.01], [-0.03, 0.75, 38.97], [3.14, 0.75, 38.97], [3.14, 0.75, 35.93], [-0.03, 0.75, 35.93], [-0.0, 0.74, 32.87], [3.2, 0.76, 32.89], [3.19, 0.78, 29.85], [0.19, 0.62, 29.9]], "largest_force_eV_per_A": 0.049}, "notes_on_the_results": {"warnings": ["r²SCAN all but closes LaP's gap, so its edges are less sure.", "The joined cell has rearranged, moving an atom of Ag in AgAlTe₂ by 3.0 Å, and another search could end elsewhere.", "Alone, the slab of AgAlTe₂ has rearranged, moving an atom of Ag by 1.3 Å. Its bare levels are that slab's, and the work is measured against it."]}, "run_times": ["structure search with the learned potential PET-MAD and D3 (208 atoms): 341 s on 16 vCPUs (AMD EPYC).", "r²SCAN+rVV10 potentials and edges of a bulk crystal in our DFT code, 2 runs (2 to 8 atoms): 5 s each on 16 vCPUs (AMD EPYC).", "HSE06 band edges of a bulk crystal in our DFT code, 2 runs (2 to 8 atoms): 6 to 17 s each on 16 vCPUs (AMD EPYC).", "r²SCAN+rVV10 relaxation of a slab in our DFT code, 2 runs (208 atoms): 1,426 to 2,593 s each on 60 vCPUs (Intel Xeon).", "r²SCAN+rVV10 single point of a slab in our DFT code, 2 runs (208 atoms): 344 to 437 s each on 60 vCPUs (Intel Xeon).", "r²SCAN+rVV10 relaxation of a slab in our DFT code, 3 runs (96 to 112 atoms): 116 to 299 s each on 16 vCPUs (Intel Xeon).", "r²SCAN+rVV10 single point of a slab in our DFT code, 3 runs (96 to 112 atoms): 65 to 268 s each on 16 vCPUs (Intel Xeon)."]}